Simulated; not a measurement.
{"formula": "BaBe2(AsO4)2", "space_group": "P-3m1", "property": "effective masses", "method": {"name": "r²SCAN without spin–orbit coupling or phonons, as the bare bands' conductivity masses, averaged over each edge's carriers at 300 K", "program": "The DFT code and BoltzTraP2 26.3.1", "known_error": "In our tests against HSE06 with spin–orbit coupling, r²SCAN's mean masses were 8% off for the electrons of 12 semiconductors and 13% off for the holes of nine, which were mostly too light."}, "notes": ["A carrier's mass is the harmonic mean over directions.", "The distance to the next band is the least at one k-point, among the states within 0.1 eV of the edge.", "Values are capped at 50 mₑ. A heavier mass is only rough, and the interpolation's noise can make it far too light.", "The remaining notes are on the crystal's structure and ground state.", "The gap in r²SCAN is typically 20 to 30% too narrow, by our tests."], "structure": {"cell": {"a": 5.236, "c": 7.67}, "sites": [["Ba", "1a", 0, 0, 0], ["Be", "2d", "1/3", "2/3", 0.2886], ["As", "2d", "1/3", "2/3", 0.7076], ["O", "2d", "1/3", "2/3", 0.4938], ["O", "6i", 0.4971, 0.5029, 0.2018]], "relaxed_in": "r²SCAN", "starting_structure": "a guess, made by putting other elements into another crystal's structure, and relaxing or resizing it with learned potentials"}, "values": {"electron_mass_mₑ": 0.54, "electron_masses_by_direction_mₑ": {"in the ab plane": 0.52, "along c": 0.6}, "electron_density_of_states_mass_mₑ": 0.54, "effective_density_of_conduction_states_at_300_K_per_cm3": 9.8e+18, "conduction_bottom_at": "Γ", "distance_to_the_next_conduction_band_eV": 1.0, "hole_mass_mₑ": 1.8, "hole_masses_by_direction_mₑ": {"in the ab plane": 1.2, "along c": "over 50"}, "hole_density_of_states_mass_mₑ": 3.4, "effective_density_of_valence_states_at_300_K_per_cm3": 1.6e+20, "valence_top_at": "Γ", "distance_to_the_next_valence_band_eV": 0.08}, "ground_state": {"method": "r²SCAN", "program": "dft", "energy_above_hull_meV_per_atom": 0, "magnetic_order": "none"}, "notes_on_the_results": {"notes": ["Holes, whose edge lies at Γ: 1.17 mₑ in the ab plane and 3000 along c, with a harmonic mean of 1.75. Their density-of-states mass, with all bands and valleys, is 3.41 mₑ. At the edge's own wavevector, the next band lies 0.08 eV lower. Among the states within 0.1 eV of the edge, that vertical distance is no smaller."]}, "run_times": {"this_property": ["r²SCAN single point with band energies, 4 runs (13 atoms, 75 k-points): from 11 s (bands at 1 k-point) to 30 s (bands at 84 k-points) on 4 vCPUs (Intel Xeon), summing to 87 s.", "r²SCAN single point with band energies, 2 runs (13 atoms, 75 k-points, bands at 320 k-points): 7 s each on 16 vCPUs (AMD EPYC).", "BoltzTraP2, band interpolation and Boltzmann transport (13 atoms, 5 bands, 138 irreducible k-points): 8 s on 4 vCPUs (AMD EPYC).", "Together these used 10 vCPU-minutes."]}}